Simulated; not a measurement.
{"reaction": "Al(N(CH3)2)3 + Cl → Al(CH3NCH2)(N(CH3)2)2 + HCl", "what": "Abstraction in the gas: Cl takes H from C.", "about": "One reaction of two uncharged molecules in the gas. The first is a precursor for atomic layer or chemical vapour deposition, a fragment of one or the product of its earlier exchanges, and the other a co-reactant, etchant, by-product or radical that it may meet. Such reactions run where doses overlap, and are only analogues of those on a surface. The reaction was listed by rule, so the same pair may react faster in another way, and its molecules may never have been made. Each is taken as a monomer, though some, such as BH3 and many of Al's, dimerise. Formulas show which atoms are joined, and no multiple bonds.", "method": {"program": "PySCF 2.15.1, in Gaussian basis sets with density fitting. Elements beyond Kr have scalar-relativistic core potentials, and lighter ones no relativity.", "search": "The learned potential OrbMol-v2 searched each molecule's shapes, conformers and spins. It sought the path from random guesses with the bonds half made, and by drawing the free molecules together, and followed each saddle down on both sides. Isomers of one complex are taken to interconvert freely.", "structures": "The lowest few forms of each molecule and the lowest path's saddles were relaxed in ωB97X-D3(BJ), in def2-TZVP with def2-SVP on C and H. So were that path's intermediates, and the reactants' complex and the deepest one where the potential binds them by over 34 kJ/mol, in one whole spin. That functional also gave the harmonic vibrations (by finite differences), the dipoles, the Mayer bond orders and the Hirshfeld charges, whose free atoms are spherical, spin-restricted Hartree–Fock ones.", "energies": "Single points on those structures in def2-TZVPD, with no counterpoise correction. ωB97M-V is the main method, and each molecule has the spin that is lowest in it. Open shells are unrestricted, and so is a singlet saddle, pair's complex or molecule with a partly filled d shell, where ωB97X-D3(BJ) finds that lower. Those states were tested for stability only in that functional, from which the others start. The d⁰ molecules of Cr, Ru and Os were tested too, unless a doubt says otherwise, but are taken as open shells only where all four functionals prefer that by 8 kJ/mol or more, since exact exchange favours it. Other singlet molecules are restricted and untested. r²SCAN has no exact exchange, and usually puts barriers too low. Spin–orbit coupling is left out, but for the levels of free O, OH and halogen atoms, which are from separate first-order PBE0 runs in our DFT code.", "thermal_terms": "Ideal gases at 1 bar, of rigid rotors with unscaled harmonic vibrations, each in one conformer. The entropy of modes under about 100 cm⁻¹ is damped by Grimme's formula. All the methods share these terms.", "rates": "Transition-state theory from the free reactants over each saddle, with Eckart's tunnelling. That is in series with their meeting, as hard spheres 5 Å across, and with the products' parting, by detailed balance with such a meeting (or for a single product, with its falling apart at kT/h). They're forward rates, in the limit of high pressure, with any complex in a steady state. An error of 10 kJ/mol changes one eightfold at 300 °C. The shared entropies' error can be tenfold too, and isn't in the spread."}, "known_errors": ["Against measurements on small molecules, ωB97M-V missed three of our five marks. Its reaction enthalpies are off by 7 kJ/mol on average (8%) in 27 cases with no transition metal, which passed, and by 20 (24%) in 14 with one, which missed. Its 16 rates of abstraction are off threefold on average, which passed. Its 12 other rates are off twentyfold, and their changes between like cases by 106%, which missed. The worst are its only two of transition metals: Ti(NMe2)4 with NH3 is ten million times too slow, for no known reason, and Fe(CO)4 with H2, which changes spin, 20,000 times too fast. Its 20 activation energies are off by 7 kJ/mol (42%), which missed. In that order CCSD(T), which lacks that Ti case, is off by 6%, 16%, elevenfold, eightfold and 21%. Four more cases have no calculated rate. Nearly all the rates are of silanes and germanes, and none is of Mo, W, Ru, Rh or Ir, nor of an exchange between centres, a silylation, an addition to an oxo or a transfer of O.", "In 47 random cases with a rate, most of them small, a separate search from other random starts gave one over ten times higher in 1 (2%), by 300,000 times, and over ten times lower in 2.", "DFT refines only the potential's lowest saddle for a stage, unless that fails. "], "molecules": {"Al(N(CH3)2)3": {"spin": "singlet", "reacting_bonds": ["C–H 1.11 Å, order 0.95"], "charges_e": ["Al +0.58", "C -0.07"], "dipole_D": 0.0, "symmetry_number": 6}, "Cl": {"spin": "doublet", "dipole_D": 0.0, "symmetry_number": 1}, "Al(CH3NCH2)(N(CH3)2)2": {"spin": "doublet", "charges_e": ["Al +0.59"], "dipole_D": 1.13, "symmetry_number": 1}, "HCl": {"spin": "singlet", "reacting_bonds": ["Cl–H 1.28 Å, order 0.99"], "charges_e": ["Cl -0.13"], "dipole_D": 1.26, "symmetry_number": 1}}, "reaction_enthalpy_at_298_K_kJ_mol": {"ωB97M-V": -54.4, "PW6B95-D3(BJ)": -57.2, "PBE0-D3(BJ)": -58.6, "r²SCAN-D4": -67.5, "range": "13.1 kJ/mol, 22% of their mean size", "signs": "agree"}, "of_which_zero_point_kJ_mol": -18.7, "reaction_entropy_at_298_K_J_mol_K": 44.2, "ωB97M-V_reaction_free_energy_at_1_bar_kJ_mol": {"100 °C": -71.0, "200 °C": -75.8, "300 °C": -80.7, "400 °C": -85.7}, "paths": [{"whole_spin": "doublet", "tries": 88, "path": "The lowest found. A lower one may exist.", "stages": [{"no_barrier": "On the potential the free products can fall together into the reactants' complex with no barrier. ωB97X-D3(BJ) single points at 19 places on that approach, from +4 to -237 kJ/mol over those molecules in their lowest spins, show none over 4 kJ/mol, though one between two of them wouldn't show, and that functional and basis tend to bind more than ωB97M-V does."}], "lowest_complexes_found": [{"what": "the reactants' complex", "enthalpy_over_the_free_reactants_at_298_K_kJ_mol": {"ωB97M-V": -257.8, "PW6B95-D3(BJ)": -280.9, "PBE0-D3(BJ)": -284.0, "r²SCAN-D4": -308.6, "range": "50.8 kJ/mol, 18% of their mean size", "signs": "agree"}, "entropy_at_298_K_J_mol_K": -113.4, "parting": ["C–H 1.10 Å, order 0.94"], "forming": ["Cl–H 2.84 Å, order 0.00"], "other_bonds_between_the_two": ["Al–Cl 2.14 Å, order 1.09"], "charge_on_the_first_reactants_atoms_e": 0.27, "spin_on_them": 1.0}]}], "rates": {"no_saddle": "The methods enter only by the reaction's free energy, so their agreement says nothing of the rate's error.", "°C": [100, 200, 300, 400], "log10_rate_constant_cm3_per_molecule_and_s": {"hard spheres": [-9.4, -9.3, -9.3, -9.3]}, "ωB97M-V_log10_chance_per_collision": [0.0, 0.0, 0.0, 0.0], "ωB97M-V_limited_at_300_°C_by": "the reactants' meeting, so this is only a ceiling, and the need to line up can make the real rate far lower"}, "doubts": ["Some of these results are doubtful; see the notes after them."], "notes_on_the_results": {"doubts": ["At 100 °C and 1 bar a complex's free energy in ωB97M-V is 144 kJ/mol under both the free reactants' and the products'. So once collisions have cooled it the pair can be held there, and the products may come far more slowly than this rate, which counts only free reactants."]}, "run_times": ["search over shapes, conformers and spins, with the learned potential OrbMol-v2, 2 runs (27 to 28 atoms): 93 to 123 s each on 16 vCPUs (AMD EPYC).", "ωB97X-D3(BJ) relaxations and vibrations, and single points in four functionals, in PySCF (28 atoms): 1,302 s on 16 vCPUs (AMD EPYC).", "ωB97X-D3(BJ) relaxations and vibrations, and single points in four functionals, in PySCF, 2 runs (1 to 2 atoms): 4 to 8 s each on 4 vCPUs (AMD EPYC).", "ωB97X-D3(BJ) relaxations and vibrations, and single points in four functionals, in PySCF (27 atoms): 4,614 s on 8 vCPUs (AMD EPYC).", "search over shapes, conformers and spins, with the learned potential OrbMol-v2 (2 atoms): 10 s on 4 vCPUs (AMD EPYC).", "search for a reaction's path, with the learned potential OrbMol-v2 (29 atoms): 1,390 s on 16 vCPUs (AMD EPYC).", "ωB97X-D3(BJ) single points along a path, in PySCF (29 atoms): 1,708 s on 16 vCPUs (Intel Xeon).", "ωB97X-D3(BJ) relaxation of a complex, its vibrations, and single points in four functionals, in PySCF (29 atoms): 3,419 s on 16 vCPUs (AMD EPYC)."]}